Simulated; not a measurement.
{"formula": "Ca4Rh7Sn6", "space_group": "Im-3m", "property": "orbital make-up of the electronic states", "method": {"name": "r²SCAN, with Löwdin's projections of the states", "program": "our DFT code", "known_error": "In our tests on 61 crystals, our DFT code and VASP agreed within 0.05 eV on a centre and 1 point on a share nine times in ten, but another choice of orbitals often changes a share by 10 to 60% of itself, and typically moves a centre by 0.1 eV, or by 0.3 for an early metal's d and 0.7 for a metal's p."}, "notes": ["Our DFT code projects the states on free atoms' orbitals, made orthogonal by Löwdin's method, and our own script averages over energy, so counts and shares are approximate.", "A shell's centre is the mean energy of the middle 80% of its filled states, over all its element's atoms, and its marks are the means around their 10% and 90% points. Its count includes its share of the bonds, so a formally empty shell has one too.", "Energies are from the Fermi level, and states are counted down to −12 eV, or −17 for Sn 5s and Sn 5p. A shell may have gaps between its marks, so its centre is a mean and needn't be a level. Weight in a distant band can pull a mark far out, and the centre too.", "Densities of states are of both spins, and are converged to about 5%, except beside narrow peaks and in dips. Those at the Fermi level are averaged over about 0.1 eV, so beside a steep edge they take in its tail.", "The rest of the states lies in shells that aren't named, such as most elements' outer s, or in no orbital, as between the atoms. Most metals' empty p shells aren't projected on, so their neighbours' counts and shares take in part of that weight.", "The empty d shell of Ca is projected on for the shares, and not for the counts.", "The d shell of Ca is wide enough to take in part of the neighbours' states, so its weight at the Fermi level can be too high.", "These states are calculated without spin–orbit coupling, which would split Sn 5p."], "structure": {"cell": {"a": 8.76}, "sites": [["Ca", "8c", 0.25, 0.25, 0.25], ["Rh", "2a", 0, 0, 0], ["Rh", "12d", 0.25, 0, 0.5], ["Sn", "12e", 0.3197, 0, 0]], "relaxed_in": "r²SCAN", "starting_structure": "a guess, made by putting other elements into another crystal's structure, and relaxing or resizing it with learned potentials"}, "values": {"filled_shells": {"Rh 4d": {"electrons_per_atom": 8.6, "centre_eV": -1.98, "lower_mark_eV": -3.6, "upper_mark_eV": -0.8}, "Sn 5s": {"electrons_per_atom": 1.5, "centre_eV": -7.52, "lower_mark_eV": -9.0, "upper_mark_eV": -3.4}, "Sn 5p": {"electrons_per_atom": 2.9, "centre_eV": -2.67, "lower_mark_eV": -4.8, "upper_mark_eV": -0.5}}, "states_at_the_fermi_level_per_eV_per_atom": 0.34, "mean_states_per_eV_per_atom_in_ranges_from_the_fermi_level": {"−1.5 to 0 eV": 0.95, "−0.3 to 0 eV": 0.53, "0 to 0.3 eV": 0.28, "0 to 1.5 eV": 0.34}, "shares_at_the_fermi_level_percent": {"Sn 5p": 39, "Rh 4d": 37, "Ca 3d": 12, "Sn 5s": 2, "the rest": 10}, "states_at_the_fermi_level_per_eV_per_atom_of_its_element": {"Ca 3d": 0.18, "Rh 4d": 0.31, "Sn 5s": 0.018, "Sn 5p": 0.38}}, "ground_state": {"method": "r²SCAN", "program": "our DFT code", "energy_above_hull_meV_per_atom": 0, "magnetic_order": "none"}, "notes_on_the_results": {"notes": ["Within 1.5 eV of the Fermi level the density of states, per eV and atom and averaged over about 0.1 eV, is highest (1.82) at −0.85 eV. It stays above half of that from −1.18 to −0.63 eV. Within 1.5 eV of the Fermi level it is lowest (0.25) at the upper end of that range."]}, "run_times": {"this_property": ["Our DFT code, r²SCAN single point with density of states, 2 runs (17 atoms, 6×6×6 k-mesh, 11×11×11 k-mesh for the density of states): 22 to 23 s each on 16 vCPUs (AMD EPYC).", "Of these, the runs added for the analysis of the shells (methods run: r²SCAN) used 6.1 vCPU-minutes.", "Of these, the runs added for the analysis of the Fermi level (methods run: r²SCAN) used 5.9 vCPU-minutes.", "A calculation may also rest on runs that weren't added for it."]}}